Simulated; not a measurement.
{"formula": "Hf4Cu2O", "space_group": "Fd-3m", "property": "orbital make-up of the electronic states", "method": {"name": "r²SCAN, with Löwdin's projections of the states", "program": "our DFT code", "known_error": "In our tests on 61 crystals, our DFT code and VASP agreed within 0.05 eV on a centre and 1 point on a share nine times in ten, but another choice of orbitals often changes a share by 10 to 60% of itself, and typically moves a centre by 0.1 eV, or by 0.3 for an early metal's d and 0.7 for a metal's p."}, "notes": ["Our DFT code projects the states on free atoms' orbitals, made orthogonal by Löwdin's method, and our own script averages over energy, so counts and shares are approximate.", "A shell's centre is the mean energy of the middle 80% of its filled states, over all its element's atoms, and its marks are the means around their 10% and 90% points. Its count includes its share of the bonds, so a formally empty shell has one too.", "What a shell has below the lowest energy that is counted, as in the 2s bands of N, O and F, is left out, so its count can be short.", "Energies are from the Fermi level, and states are counted down to −12 eV. A shell may have gaps between its marks, so its centre is a mean and needn't be a level. Weight in a distant band can pull a mark far out, and the centre too.", "Densities of states are of both spins, and are converged to about 5%, except beside narrow peaks and in dips. Those at the Fermi level are averaged over about 0.1 eV, so beside a steep edge they take in its tail.", "The rest of the states lies in shells that aren't named, such as most elements' outer s, or in no orbital, as between the atoms. Most metals' empty p shells aren't projected on, so their neighbours' counts and shares take in part of that weight.", "These states are calculated without spin–orbit coupling, which would split Hf 5d."], "caution": "The crystal's structure or ground state is in some doubt; see the notes after the results.", "values": {"filled_shells": {"Hf 5d": {"electrons_per_atom": 3.1, "centre_eV": -2.14, "lower_mark_eV": -5.9, "upper_mark_eV": -0.3}, "Cu 3d": {"electrons_per_atom": 9.6, "centre_eV": -3.6, "lower_mark_eV": -4.2, "upper_mark_eV": -2.7}, "O 2p": {"electrons_per_atom": 4.8, "centre_eV": -7.7, "lower_mark_eV": -8.5, "upper_mark_eV": -6.0}}, "states_at_the_fermi_level_per_eV_per_atom": 0.59, "mean_states_per_eV_per_atom_in_ranges_from_the_fermi_level": {"−1.5 to 0 eV": 0.68, "−0.3 to 0 eV": 0.69, "0 to 0.3 eV": 0.57, "0 to 1.5 eV": 0.5}, "shares_at_the_fermi_level_percent": {"Hf 5d": 81, "Cu 3d": 8, "O 2p": 1, "the rest": 10}, "states_at_the_fermi_level_per_eV_per_atom_of_its_element": {"Hf 5d": 0.83, "Cu 3d": 0.17, "O 2p": 0.049}}, "structure": {"origin_choice": 2, "cell": {"a": 12.12}, "sites": [["Hf", "16c", 0, 0, 0], ["Hf", "48f", 0.4412, 0.125, 0.125], ["Cu", "32e", 0.211, 0.211, 0.211], ["O", "16d", 0.5, 0.5, 0.5]], "relaxed_in": "r²SCAN", "starting_structure": "a guess, made by putting other elements into another crystal's structure, and relaxing or resizing it with learned potentials"}, "ground_state": {"method": "r²SCAN", "program": "our DFT code", "energy_above_hull_meV_per_atom": 12, "magnetic_order": "ferromagnetic", "kind_of_order_is_decided_in_this_method": false}, "notes_on_the_results": {"notes": ["Within 1.5 eV of the Fermi level the density of states, per eV and atom and averaged over about 0.1 eV, is highest (0.84) at −0.85 eV. It stays above half of that from −1.43 to +0.58 eV. Within 1.5 eV of the Fermi level it is lowest (0.35) at +0.70 eV.", "The remaining notes are on the crystal's structure and ground state.", "The magnetic order is undecided, since a rougher run with opposed spins, which are slight within the atomic spheres, ended near or below parallel spins and wasn't followed up. DFT often gives a metal weak moments that the real one lacks, so this one's may not be real."]}, "run_times": {"this_property": ["Our DFT code, r²SCAN single point with density of states (28 atoms, 5×5×5 k-mesh, 10×10×10 k-mesh for the density of states, spin-polarised): 5.8 min on 16 vCPUs (Intel Xeon)."]}}